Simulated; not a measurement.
{"formula": "RaCdP2O7", "space_group": "P-1", "property": "Bader charges", "method": {"name": "r²SCAN, with Bader's analysis of the density", "program": "our DFT code", "known_error": "In our tests on over 100 crystals, our DFT code's and VASP's mean charges of an element differed by 0.01 e in the median, and by about 0.3 e at most, in perchlorates, where our DFT code's match a calculation with all the electrons."}, "notes": ["Sites are numbered by element in the order of the structure's list, and are given only where an element's atoms differ by 0.05 e or more.", "A Bader charge is not an oxidation state: in a salt it's usually smaller, and in an alloy it also counts how the atoms share the space.", "Our own script averages the atoms' charges, and gives any maximum of the density on a bond between two like atoms of a non-metal or metalloid to those atoms.", "The values leave out spin–orbit coupling.", "The remaining notes are on the crystal's structure and ground state.", "Nearly all the compounds of Ra from which the hull is built are copies of like elements' compounds, so a missing competing phase is likelier than usual.", "The gap in r²SCAN is typically 20 to 30% too narrow, by our tests."], "structure": {"cell": {"a": 5.691, "b": 7.151, "c": 7.782, "alpha": 78.83, "beta": 89.73, "gamma": 87.09}, "sites": [["Ra", "2i", 0.2336, 0.2344, 0.4335], ["Cd", "2i", 0.2137, 0.3499, 0.9012], ["P", "2i", 0.2792, 0.8319, 0.9098], ["P", "2i", 0.2789, 0.7308, 0.295], ["O", "2i", 0.0616, 0.6107, 0.3083], ["O", "2i", 0.0909, 0.6861, 0.8982], ["O", "2i", 0.2303, 0.0244, 0.7948], ["O", "2i", 0.2671, 0.8729, 0.1079], ["O", "2i", 0.2742, 0.8527, 0.4336], ["O", "2i", 0.477, 0.2596, 0.1121], ["O", "2i", 0.4965, 0.3968, 0.6962]], "relaxed_in": "r²SCAN", "starting_structure": "a guess, made by putting other elements into another crystal's structure, with its cell estimated from like compounds, by learned potentials and a fit to DFT's volumes"}, "values": {"mean_charges_e": {"Ra": 1.74, "Cd": 1.44, "P": 3.86, "O": -1.56}, "charges_of_unlike_sites_e": {"O1": -1.55, "O2": -1.52, "O3": -1.55, "O4": -1.62, "O5": -1.58, "O6": -1.53, "O7": -1.54}, "mean_basin_volumes_Å3": {"Ra": 27.3, "Cd": 14.8, "P": 2.8, "O": 15.3}}, "ground_state": {"method": "r²SCAN", "program": "our DFT code", "energy_above_hull_meV_per_atom": 0, "magnetic_order": "none"}, "run_times": {"this_property": ["Our DFT code, r²SCAN single point with Bader charges (22 atoms, 144 k-points): 46 s on 16 vCPUs (Intel Xeon)."]}}